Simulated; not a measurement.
{"material": "P-3m1 Ge₂As₂Te₅(0001) on I-42m Ag₂BaGeS₄(100)", "family": "junctions of semiconductors and insulators", "design": {"substrate": "Ag2BaGeS4", "film": "Ge2As2Te5", "fit": 1}, "method": "One abrupt interface between two stoichiometric slabs in vacuum, at 0 K, with the film strained to the substrate. Indices are on the axes of each space group's standard setting. Each crystal was relaxed beforehand in r²SCAN+rVV10 in VASP. The learned potential PET-MAD ranked its faces and endings, and with D3 chose the arrangement, and but for magnetic metals and some other magnets set the film's thinning and inner displacements and each slab's far face, which DFT holds as they are. r²SCAN+rVV10 in our DFT code (PAW, 480 eV, dipole correction) relaxed up to 6 Å on each side of the interface, and the same atoms of each slab alone, for up to three pairs of endings. The values are those of the pair with the highest work of separation less the cost of its two cuts, which is the potential's less what the bare slabs gain in DFT. Band edges are those of the unstrained bulk crystals in HSE06, plus any spin–orbit shift from r²SCAN in VASP, lined up by the atoms' potentials in each slab's middle, and followed to the interface along any field there.", "check_against_measurements": {"summary": "The valence offsets were compared with published measurements on 103 pairs, whatever face was measured, and the conduction offsets on 40, many of them derived from measured gaps. They were 0.91 and 0.93 eV off (root mean square). Half of the valence offsets were within 0.38 eV, but 19 missed by over 1 eV, and the worst by 3.9 eV. Sorted afterwards, those with a face that is said to be made neutral by a partly filled plane, or with a warning of a field, did no better than predicting no change, and those with a gap of over 6 eV were about 1.2 eV off. The work and the dipole are unchecked. About a fifth of the library was added after this comparison: most of its magnets, ordered alloys and semimetals, every crystal of over 24 atoms, and those with Pr, Nd or a noble gas.", "properties": {"valence offset": {"bar": "missed, with a mean error in a change of 0.92 eV, against a bar of 0.35 and 1.76 for predicting no change", "least_change_taken_as_resolved": "0.95 eV"}, "conduction offset": {"bar": "missed, with a mean error in a change of 0.70 eV, against a bar of 0.35 and 1.42 for predicting no change", "least_change_taken_as_resolved": "0.95 eV"}}}, "known_limit": "Our DFT code often warns that a k-mesh, which is shifted off Γ, lacks the crystal's symmetry. For 107 bulk crystals with that warning, the HSE06 gaps were within 0.1 eV of VASP's. Its effect on the slabs is untested.", "warnings": ["Spin–orbit coupling may close or invert Ge₂As₂Te₅'s gap, which these edges don't allow for, so they may be out by a few tenths of an eV.", "Nothing tests how far the two crystals would react in time, or whether this interface could be grown. Other faces, endings or oxygen contents can give very different values."], "substrate": {"formula": "Ag2BaGeS4", "space_group": "I-42m", "lattice_lengths_A": [6.813, 6.813, 8.001], "face": "(100)", "cells_in_the_ending": 1, "outer_planes_before_relaxing": "S₂, Ag₂BaGe at 1.3 Å, S₂ at 2.6 Å", "on_the_relaxed_bare_face": "each element's outermost atom lies at a depth of 0.0 Å for S, 1.2 Å for Ge, 1.4 Å for Ag and 1.4 Å for Ba", "hse06_gap_eV": 1.63, "r2scan_rvv10_gap_without_spin_orbit_coupling_eV": 0.98, "spin_orbit_coupling_included": true, "bare_ionisation_energy_eV": 5.48, "bare_electron_affinity_eV": 3.85}, "film": {"formula": "Ge2As2Te5", "space_group": "P-3m1", "lattice_lengths_A": [4.111, 4.111, 16.885], "face": "(0001)", "cells_in_the_ending": 1, "outer_planes_before_relaxing": "Te, As at 1.5 Å", "on_the_relaxed_bare_face": "each element's outermost atom lies at a depth of 0.0 Å for Te, 1.6 Å for As and 5.3 Å for Ge", "note": "The lattice lengths are the unstrained crystal's, and the bare levels the strained film's.", "hse06_gap_eV": 0.45, "r2scan_rvv10_gap_without_spin_orbit_coupling_eV": 0.33, "spin_orbit_coupling_included": true, "bare_ionisation_energy_eV": 4.57, "bare_electron_affinity_eV": 4.12}, "fit": "4 cells of Ge₂As₂Te₅(0001) on 1 of Ag₂BaGeS₄(100), with [1-100] along [010], in 54.5 Å² and 128 atoms; the film is strained by −2.7% and −4.3% in the plane and +3.7% along its normal", "values": {"valence_offset_eV": 0.76, "conduction_offset_eV": -0.41, "work_of_separation_J_per_m2": 0.29, "shortest_distance_across_A": 3.41, "interface_dipole_eV": -0.15, "alignment": "straddling (type I), with the lower conduction edge in Ge₂As₂Te₅ and the higher valence edge in Ge₂As₂Te₅"}, "standard_errors": {}, "definitions": {"valence_offset_eV": "The film's valence edge less the substrate's.", "conduction_offset_eV": "The film's conduction edge less the substrate's.", "work_of_separation_J_per_m2": "The energy to part the interface into two relaxed slabs, with the film still strained.", "shortest_distance_across_A": "The shortest distance between an atom of the substrate and one of the film.", "interface_dipole_eV": "How far joining raises the film's levels against the substrate's, from where a common vacuum level puts them."}, "search": ["the learned potential PET-MAD, with D3's dispersion, relaxed 32 placings, and has a work of separation of 0.26 J/m² for this one", "Ag₂BaGeS₄ ends, before relaxing and in one cell of its face, in S₂, Ag₂BaGe at 1.3 Å, S₂ at 2.6 Å", "Ge₂As₂Te₅ ends, before relaxing and in one cell of its face, in Te, As at 1.5 Å"], "other_endings": [], "bonding": "shortest distance across 3.41 Å (Te–S, the film's atom first); contacts within 1.17 times their covalent radii and 0.7 Å of both atoms' shortest: Te–Ba 1.8 per nm² at 4.02 Å", "structure": {"cell_A": [[6.813, 0.0, 0.0], [0.0, 8.001, 0.0], [0.0, 0.0, 71.68]], "symbols": "S S Ag Ag Ba Ge S S S S Ag Ag Ba Ge S S S S Ag Ag Ba Ge S S S S Ag Ag Ba Ge S S S S Ag Ag Ba Ge S S S S Ag Ag Ba Ge S S S S Ag Ag Ba Ge S S Te As Te Ge Te Ge Te As Te Te As Te Ge Te Ge Te As Te Te As Te Ge Te Ge Te As Te Te As Te Ge Te Ge Te As Te Te As Te Ge Te Ge Te As Te Te As Te Ge Te Ge Te As Te Te As Te Ge Te Ge Te As Te Te As Te Ge Te Ge Te As Te", "substrate_atoms": 56, "positions_from_the_learned_potential_A": [[5.57, 5.39, 7.04], [1.23, 2.61, 7.04], [3.25, 2.58, 8.44], [3.55, 5.42, 8.44], [0.0, 8.0, 8.47], [6.81, 4.0, 8.23], [5.45, 2.77, 9.57], [1.36, 5.23, 9.57], [2.09, 1.25, 10.54], [4.72, 6.75, 10.54], [0.04, 6.13, 11.77], [6.77, 1.87, 11.77], [3.41, 4.0, 11.86], [3.41, 0.0, 11.81], [2.11, 6.75, 13.11], [4.7, 1.25, 13.11], [5.52, 5.25, 13.93], [1.29, 2.75, 13.93], [3.41, 2.0, 15.22], [3.41, 6.0, 15.22], [0.0, 0.0, 15.22], [0.0, 4.0, 15.22], [5.52, 2.75, 16.52], [1.29, 5.25, 16.52], [2.11, 1.25, 17.34], [4.7, 6.75, 17.34], [0.0, 6.0, 18.63], [0.0, 2.0, 18.63], [3.41, 4.0, 18.63], [3.41, 0.0, 18.63], [2.11, 6.75, 19.92], [4.7, 1.25, 19.92], [5.52, 5.25, 20.74], [1.29, 2.75, 20.74], [3.41, 2.0, 22.04], [3.41, 6.0, 22.04], [0.0, 0.0, 22.04], [0.0, 4.0, 22.04], [5.52, 2.75, 23.33], [1.29, 5.25, 23.33], [2.11, 1.25, 24.15], [4.7, 6.75, 24.15], [0.02, 6.4, 25.43], [6.8, 1.6, 25.43], [3.41, 4.01, 25.39], [3.41, 0.0, 25.45], [2.1, 6.76, 26.76], [4.71, 1.24, 26.75], [5.47, 5.32, 27.67], [1.33, 2.72, 27.66], [3.47, 2.57, 28.85], [3.34, 5.44, 28.88], [0.0, 0.02, 28.89], [6.81, 4.02, 28.92], [5.54, 2.67, 30.14], [1.27, 5.35, 30.16], [5.08, 6.56, 64.64], [3.95, 4.55, 63.01], [6.24, 4.56, 61.13], [5.12, 6.55, 59.37], [3.99, 4.56, 57.54], [6.26, 4.55, 55.71], [5.13, 6.56, 53.96], [4.0, 4.56, 52.03], [6.28, 4.56, 50.43], [5.1, 6.56, 47.15], [3.97, 4.55, 45.54], [6.25, 4.56, 43.62], [5.12, 6.55, 41.86], [3.99, 4.56, 40.03], [6.26, 4.55, 38.2], [5.15, 6.56, 36.44], [4.05, 4.54, 34.58], [6.27, 4.59, 32.97], [5.08, 2.56, 64.64], [3.95, 0.55, 63.01], [6.24, 0.56, 61.13], [5.12, 2.55, 59.37], [3.99, 0.56, 57.54], [6.26, 0.55, 55.71], [5.13, 2.56, 53.96], [4.0, 0.56, 52.03], [6.28, 0.56, 50.43], [5.1, 2.56, 47.15], [3.97, 0.55, 45.54], [6.25, 0.56, 43.62], [5.12, 2.55, 41.86], [3.99, 0.56, 40.03], [6.26, 0.55, 38.2], [5.14, 2.57, 36.47], [3.99, 0.54, 34.54], [6.34, 0.49, 32.9], [1.67, 0.56, 64.64], [0.55, 6.55, 63.01], [2.83, 6.56, 61.13], [1.71, 0.55, 59.37], [0.58, 6.56, 57.54], [2.85, 6.55, 55.71], [1.72, 0.56, 53.96], [0.59, 6.56, 52.03], [2.88, 6.56, 50.43], [1.69, 0.56, 47.15], [0.57, 6.55, 45.54], [2.84, 6.56, 43.62], [1.71, 0.55, 41.86], [0.58, 6.56, 40.03], [2.85, 6.55, 38.2], [1.76, 0.57, 36.44], [0.59, 6.54, 34.53], [2.94, 6.59, 32.92], [1.67, 4.56, 64.64], [0.55, 2.55, 63.01], [2.83, 2.56, 61.13], [1.71, 4.55, 59.37], [0.58, 2.56, 57.54], [2.85, 2.55, 55.71], [1.72, 4.56, 53.96], [0.59, 2.56, 52.03], [2.88, 2.56, 50.43], [1.69, 4.56, 47.15], [0.57, 2.55, 45.54], [2.84, 2.56, 43.62], [1.71, 4.55, 41.86], [0.58, 2.56, 40.03], [2.85, 2.55, 38.2], [1.72, 4.54, 36.47], [0.65, 2.56, 34.56], [2.88, 2.57, 32.91]], "relaxed_positions_A": [[5.57, 5.39, 7.04], [1.23, 2.61, 7.04], [3.25, 2.58, 8.44], [3.55, 5.42, 8.44], [0.0, 8.0, 8.47], [6.81, 4.0, 8.23], [5.45, 2.77, 9.57], [1.36, 5.23, 9.57], [2.09, 1.25, 10.54], [4.72, 6.75, 10.54], [0.04, 6.13, 11.77], [6.77, 1.87, 11.77], [3.41, 4.0, 11.86], [3.41, 0.0, 11.81], [2.11, 6.75, 13.11], [4.7, 1.25, 13.11], [5.52, 5.25, 13.93], [1.29, 2.75, 13.93], [3.41, 2.0, 15.22], [3.41, 6.0, 15.22], [0.0, 0.0, 15.22], [0.0, 4.0, 15.22], [5.52, 2.75, 16.52], [1.29, 5.25, 16.52], [2.11, 1.25, 17.34], [4.7, 6.75, 17.34], [0.0, 6.0, 18.63], [0.0, 2.0, 18.63], [3.41, 4.0, 18.63], [3.41, 0.0, 18.63], [2.11, 6.75, 19.92], [4.7, 1.25, 19.92], [5.52, 5.25, 20.74], [1.29, 2.75, 20.74], [3.41, 2.0, 22.04], [3.41, 6.0, 22.04], [0.0, 0.0, 22.04], [0.0, 4.0, 22.04], [5.52, 2.75, 23.33], [1.29, 5.25, 23.33], [2.11, 1.25, 24.15], [4.7, 6.75, 24.15], [0.0, 6.39, 25.45], [6.81, 1.62, 25.45], [3.41, 4.0, 25.41], [3.41, 0.0, 25.46], [2.1, 6.76, 26.74], [4.71, 1.24, 26.74], [5.47, 5.31, 27.68], [1.34, 2.71, 27.67], [3.47, 2.58, 28.87], [3.33, 5.44, 28.86], [0.0, 0.0, 28.93], [6.81, 4.0, 28.95], [5.53, 2.66, 30.16], [1.28, 5.33, 30.18], [5.08, 6.57, 64.62], [3.96, 4.56, 62.99], [6.25, 4.57, 61.11], [5.13, 6.56, 59.36], [3.99, 4.57, 57.53], [6.26, 4.56, 55.7], [5.14, 6.57, 53.94], [4.01, 4.57, 52.01], [6.29, 4.56, 50.41], [5.1, 6.56, 47.13], [3.98, 4.56, 45.53], [6.26, 4.57, 43.6], [5.13, 6.56, 41.84], [3.99, 4.57, 40.01], [6.26, 4.56, 38.18], [5.13, 6.57, 36.4], [4.09, 4.55, 34.56], [6.27, 4.59, 32.96], [5.08, 2.56, 64.62], [3.96, 0.56, 62.99], [6.25, 0.57, 61.11], [5.13, 2.56, 59.36], [3.99, 0.57, 57.53], [6.26, 0.56, 55.7], [5.14, 2.57, 53.94], [4.01, 0.56, 52.01], [6.29, 0.56, 50.41], [5.1, 2.56, 47.13], [3.98, 0.56, 45.53], [6.26, 0.57, 43.6], [5.13, 2.56, 41.84], [3.99, 0.57, 40.01], [6.26, 0.56, 38.18], [5.13, 2.57, 36.44], [4.0, 0.54, 34.48], [6.32, 0.51, 32.89], [1.67, 0.56, 64.62], [0.55, 6.56, 62.99], [2.84, 6.57, 61.11], [1.72, 0.56, 59.36], [0.59, 6.57, 57.53], [2.86, 6.56, 55.7], [1.73, 0.57, 53.94], [0.6, 6.57, 52.01], [2.88, 6.56, 50.41], [1.7, 0.56, 47.13], [0.57, 6.56, 45.53], [2.85, 6.57, 43.6], [1.72, 0.56, 41.84], [0.59, 6.57, 40.01], [2.86, 6.56, 38.18], [1.74, 0.57, 36.41], [0.61, 6.56, 34.48], [2.92, 6.59, 32.91], [1.67, 4.57, 64.62], [0.55, 2.56, 62.99], [2.84, 2.57, 61.11], [1.72, 4.56, 59.36], [0.59, 2.57, 57.53], [2.86, 2.56, 55.7], [1.73, 4.57, 53.94], [0.6, 2.56, 52.01], [2.88, 2.56, 50.41], [1.7, 4.56, 47.13], [0.57, 2.56, 45.53], [2.85, 2.57, 43.6], [1.72, 4.56, 41.84], [0.59, 2.57, 40.01], [2.86, 2.56, 38.18], [1.71, 4.55, 36.44], [0.69, 2.58, 34.53], [2.87, 2.56, 32.89]], "largest_force_eV_per_A": 0.022}, "run_times": ["structure search with the learned potential PET-MAD and D3 (128 atoms): 169 s on 16 vCPUs (AMD EPYC).", "r²SCAN+rVV10 potentials and edges of a bulk crystal in our DFT code, 2 runs (8 to 9 atoms): 5 to 10 s each on 16 vCPUs (AMD EPYC, Intel Xeon).", "HSE06 band edges of a bulk crystal in our DFT code, 2 runs (8 to 9 atoms): 12 to 16 s each on 16 vCPUs (AMD EPYC, Intel Xeon).", "r²SCAN+rVV10 relaxation of a slab in our DFT code, 3 runs (56 to 128 atoms): 39 to 561 s each on 16 vCPUs (AMD EPYC, Intel Xeon).", "r²SCAN+rVV10 single point of a slab in our DFT code, 3 runs (56 to 128 atoms): 68 to 386 s each on 16 vCPUs (AMD EPYC, Intel Xeon)."]}